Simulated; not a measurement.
{"series": "Core-level shifts of the host's atoms around native defects in zinc-blende ZnS", "what_changes": "the defect, its site and its charge", "about": "These values are gathered from the members' own records, and the series may have further members that aren't given here. A pair of members is compared in the methods that have both. The methods disagree on it if two put it in opposite orders, each by more than any stated margin, and it's otherwise too close to tell if one is within that margin. Signs are counted likewise. A percentage is null where the mean size is within the margin. Agreement between methods doesn't show that they're right.", "quantities": [{"quantity": "the S 2p shift of any S that is bonded to H, or else of the defect's own S, or else of the one whose bonds it changes most, or if our count of bonds finds none, of the one within 5.5 Å that has the largest initial-state shift, against its own site in the perfect crystal (or, if it's on none, the mean of the sites), in eV", "methods_and_checks": ["Each is a ΔSCF shift in VASP, with a whole core hole, on r²SCAN's structure in a cell of 216 sites, and is positive for a higher binding energy. A small v is a vacancy. This method missed its lab check: r²SCAN's shifts of hosts' atoms were a mean 56% off those measured for the same bonds at surfaces, at interfaces and in films, mostly too large at charged defects and too small at neutral ones, and its shifts of guests were 89% off. That of Si–H in silicon had the wrong sign, and no metal's line was checked. In our tests on a few gas molecules, the frozen core of this PAW file for S made S 2p shifts about 6% larger than all-electron ΔSCF's in PySCF."], "members": [{"member": "S_Zn(+2)", "note": "The S is part of the defect itself, on no site of S's own or sharing one, and has 3 S at 1.99 to 2.45 Å.", "r²SCAN": 2.23, "HSE06": 2.45, "PBEsol": 2.0}, {"member": "S_Zn(0)", "note": "The S is part of the defect itself, on no site of S's own or sharing one, and has 3 S at 2.23 to 2.57 Å. Another S shifts the other way, by -0.97 eV in r²SCAN.", "r²SCAN": 1.11, "HSE06": 1.42, "PBEsol": 0.92}, {"member": "v_S(+2)", "note": "The S is on or near a site of its own, 3.8 Å from the nearest part of the defect, and has 4 Zn at 2.25 to 2.38 Å. It was chosen for its initial-state shift.", "r²SCAN": 0.88, "HSE06": 0.9, "PBEsol": 0.84}, {"member": "v_S(-2)", "note": "The S is on or near a site of its own, 3.6 Å from the nearest part of the defect, and has 4 Zn at 2.32 to 2.73 Å.", "r²SCAN": -0.96, "HSE06": -0.97, "PBEsol": -0.91}, {"member": "v_S(0)", "note": "The S is on or near a site of its own, 3.8 Å from the nearest part of the defect, and has 4 Zn at 2.26 to 2.36 Å. It was chosen for its initial-state shift.", "r²SCAN": 0.21, "HSE06": 0.21, "PBEsol": 0.18}, {"member": "v_S–v_S(+2)", "note": "The S is on or near a site of its own, 3.8 Å from the nearest part of the defect, and has 4 Zn at 2.26 to 2.42 Å. It was chosen for its initial-state shift.", "r²SCAN": 1.06, "HSE06": 1.08, "PBEsol": 0.99}, {"member": "v_S–v_S(-2)", "note": "The S is on or near a site of its own, 3.6 Å from the nearest part of the defect, and has 4 Zn at 2.30 to 2.86 Å.", "r²SCAN": -1.09, "HSE06": -1.11, "PBEsol": -1.04}, {"member": "v_S–v_S(0)", "note": "The S is on or near a site of its own, 3.8 Å from the nearest part of the defect, and has 4 Zn at 2.27 to 2.37 Å. It was chosen for its initial-state shift. Another S's initial-state shift in r²SCAN is the other way, -0.15 eV against this one's +0.24.", "r²SCAN": 0.21, "HSE06": 0.22, "PBEsol": 0.19}, {"member": "v_S–v_Zn(-2)", "note": "The S is on or near a site of its own, 2.2 Å from the nearest part of the defect, and has 3 Zn at 2.26 Å.", "r²SCAN": -1.56, "HSE06": -1.6, "PBEsol": -1.48}, {"member": "v_S–v_Zn(0)", "note": "The S is on or near a site of its own, 2.2 Å from the nearest part of the defect, and has 3 Zn at 2.25 to 2.27 Å.", "r²SCAN": -0.92, "HSE06": -0.95, "PBEsol": -0.85}, {"member": "v_Zn(-2)", "note": "The S is on or near a site of its own, 2.2 Å from the nearest part of the defect, and has 3 Zn at 2.26 Å.", "r²SCAN": -1.61, "HSE06": -1.65, "PBEsol": -1.51}, {"member": "v_Zn–v_Zn(-2)", "note": "The S is on or near a site of its own, 1.7 Å from the nearest part of the defect, and has 1 S at 2.13 Å and 2 Zn at 2.38 Å.", "r²SCAN": -0.03, "HSE06": 0.02, "PBEsol": -0.09}], "agreement": {"margin": 0.1, "all methods": {"on_each_member's_sign": {"agree": 11, "disagree": 0, "too_close_to_tell": 1}, "on_each_pair's_order": {"agree": 61, "disagree": 0, "too_close_to_tell": 5}}, "HSE06 against r²SCAN": {"on_each_member's_sign": {"agree": 11, "disagree": 0, "too_close_to_tell": 1}, "on_each_pair's_order": {"agree": 62, "disagree": 0, "too_close_to_tell": 4}, "mean_difference": 0.0408, "mean_absolute_difference_as_percent_of_the_mean_size": 6.5, "mean_absolute_difference_in_changes_between_members_as_percent_of_their_mean_size": 7.5}, "PBEsol against r²SCAN": {"on_each_member's_sign": {"agree": 11, "disagree": 0, "too_close_to_tell": 1}, "on_each_pair's_order": {"agree": 61, "disagree": 0, "too_close_to_tell": 5}, "mean_difference": -0.0242, "mean_absolute_difference_as_percent_of_the_mean_size": 8.3, "mean_absolute_difference_in_changes_between_members_as_percent_of_their_mean_size": 8.4}}}, {"quantity": "the Zn 2p shift of the defect's own Zn, or else of the one whose bonds it changes most, or if our count of bonds finds none, of the one within 5.5 Å that has the largest initial-state shift, against its own site in the perfect crystal (or, if it's on none, the mean of the sites), in eV", "methods_and_checks": ["Each is a ΔSCF shift in VASP, with a whole core hole, on r²SCAN's structure in a cell of 216 sites, and is positive for a higher binding energy. A small v is a vacancy. This method missed its lab check: r²SCAN's shifts of hosts' atoms were a mean 56% off those measured for the same bonds at surfaces, at interfaces and in films, mostly too large at charged defects and too small at neutral ones, and its shifts of guests were 89% off. That of Si–H in silicon had the wrong sign, and no metal's line was checked."], "members": [{"member": "S_Zn(+2)", "note": "The Zn is on or near a site of its own, 2.9 Å from the nearest part of the defect, and has 3 S at 2.25 to 2.26 Å.", "r²SCAN": 1.33, "HSE06": 1.38, "PBEsol": 1.25}, {"member": "S_Zn(0)", "note": "The Zn is on or near a site of its own, 4.5 Å from the nearest part of the defect, and has 4 S at 2.25 to 2.37 Å. It was chosen for its initial-state shift. Another Zn's initial-state shift in r²SCAN is the other way, +0.20 eV against this one's -0.30.", "r²SCAN": -0.31, "HSE06": -0.32, "PBEsol": -0.29}, {"member": "v_S(+2)", "note": "The Zn is on or near a site of its own, 2.9 Å from the nearest part of the defect, and has 3 S at 2.25 Å.", "r²SCAN": 1.37, "HSE06": 1.42, "PBEsol": 1.29}, {"member": "v_S(-2)", "note": "The Zn is on or near a site of its own, 1.9 Å from the nearest part of the defect, and has 1 Zn at 2.41 Å and 3 S at 2.44 to 2.72 Å.", "r²SCAN": -1.41, "HSE06": -1.45, "PBEsol": -1.35}, {"member": "v_S(0)", "note": "The Zn is on or near a site of its own, 1.8 Å from the nearest part of the defect, and has 3 S at 2.39 to 2.45 Å and 2 Zn at 2.89 Å.", "r²SCAN": 0.02, "HSE06": 0.05, "PBEsol": -0.01}, {"member": "v_S–v_S(+2)", "note": "The Zn is part of the defect itself, on no site of Zn's own or sharing one, and has 2 S at 2.41 to 2.50 Å and 2 Zn at 2.69 to 2.75 Å.", "r²SCAN": 0.98, "HSE06": 1.05, "PBEsol": 0.88}, {"member": "v_S–v_S(-2)", "note": "The Zn is on or near a site of its own, 2.2 Å from the nearest part of the defect, and has 2 S at 2.41 to 2.52 Å and 2 Zn at 2.56 to 2.58 Å.", "r²SCAN": -1.06, "HSE06": -1.08, "PBEsol": -1.04}, {"member": "v_S–v_S(0)", "note": "The Zn is part of the defect itself, on no site of Zn's own or sharing one, and has 2 S at 2.41 to 2.47 Å and 2 Zn at 2.64 to 2.86 Å.", "r²SCAN": 0.3, "HSE06": 0.36, "PBEsol": 0.22}, {"member": "v_S–v_Zn(-2)", "note": "The Zn is on or near a site of its own, 1.8 Å from the nearest part of the defect, and has 3 S at 2.44 to 2.47 Å and 2 Zn at 2.82 Å.", "r²SCAN": -0.63, "HSE06": -0.61, "PBEsol": -0.64}, {"member": "v_S–v_Zn(0)", "note": "The Zn is on or near a site of its own, 2.9 Å from the nearest part of the defect, and has 3 S at 2.24 to 2.27 Å. Another Zn shifts the other way, by -0.39 eV in r²SCAN.", "r²SCAN": 0.76, "HSE06": 0.8, "PBEsol": 0.7}, {"member": "v_Zn(-2)", "note": "The Zn is on or near a site of its own, 3.7 Å from the nearest part of the defect, and has 4 S at 2.26 to 2.37 Å. It was chosen for its initial-state shift.", "r²SCAN": -0.92, "HSE06": -0.94, "PBEsol": -0.87}, {"member": "v_Zn–v_Zn(-2)", "note": "The Zn is on or near a site of its own, 4.1 Å from the nearest part of the defect, and has 3 S at 2.25 to 2.28 Å. Another Zn's initial-state shift in r²SCAN is the other way, -1.25 eV against this one's +0.18.", "r²SCAN": 0.21, "HSE06": 0.25, "PBEsol": 0.15}], "agreement": {"margin": 0.1, "all methods": {"on_each_member's_sign": {"agree": 11, "disagree": 0, "too_close_to_tell": 1}, "on_each_pair's_order": {"agree": 64, "disagree": 0, "too_close_to_tell": 2}}, "HSE06 against r²SCAN": {"on_each_member's_sign": {"agree": 11, "disagree": 0, "too_close_to_tell": 1}, "on_each_pair's_order": {"agree": 64, "disagree": 0, "too_close_to_tell": 2}, "mean_difference": 0.0225, "mean_absolute_difference_as_percent_of_the_mean_size": 4.8, "mean_absolute_difference_in_changes_between_members_as_percent_of_their_mean_size": 3.8}, "PBEsol against r²SCAN": {"on_each_member's_sign": {"agree": 11, "disagree": 0, "too_close_to_tell": 1}, "on_each_pair's_order": {"agree": 64, "disagree": 0, "too_close_to_tell": 2}, "mean_difference": -0.0292, "mean_absolute_difference_as_percent_of_the_mean_size": 7.0, "mean_absolute_difference_in_changes_between_members_as_percent_of_their_mean_size": 5.8}}}]}